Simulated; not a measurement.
{"series": "Adsorption of HBr on hydroxylated HfO₂", "what_changes": "its form and face", "about": "These values are gathered from the members' own records, and the series may have further members that aren't given here. A pair of members is compared in the methods that have both. The methods disagree on it if two put it in opposite orders, each by more than any stated margin, and it's otherwise too close to tell if one is within that margin. Signs are counted likewise. A percentage is null where the mean size is within the margin. Agreement between methods doesn't show that they're right.", "quantities": [{"quantity": "adsorption energy, in eV", "methods_and_checks": ["Plane-wave PAW DFT, with one adsorbate in a periodic slab's cell. A learned potential proposed the poses, r²SCAN+rVV10 relaxed the best, and the other functionals took its lowest structure, which they relaxed again on metals and left as it was elsewhere, so another form may be lower in them. Each value is for the lowest structure found in which the adsorbate stays whole, counted from the clean slab and the free adsorbate, and is negative for binding. A member that reacted in every start, or in effect in its lowest structure, is missing. Reactions weren't searched for and no barrier was calculated, so a member with no remark on a lower product may be only metastable too. Members can also differ in their cell, as each one's coverage shows, and unlike surfaces in their slab's thickness and in how fully they're ended."], "members": [{"member": "hydroxylated monoclinic HfO₂(-111), with 2.3 terminal OH and 2.3 bridging OH per nm²", "note": "0.8 per nm²; Br bonded to the surface's Hf at 3.20 Å, hydrogen-bonded; the search also met a lower product of a reaction, at -1.86 eV in r²SCAN+rVV10; its class is unchecked against measurements", "r²SCAN+rVV10": -0.62, "rev-vdW-DF2": -0.52, "RPBE-D3": -0.5, "HSE06-D3": -0.64, "ωB97M-V": -0.55}, {"member": "hydroxylated monoclinic HfO₂(001), with 7.6 bridging OH per nm²", "note": "0.9 per nm²; hydrogen-bonded; the search also met a lower product of a reaction, at -1.71 eV in r²SCAN+rVV10; its class is unchecked against measurements", "r²SCAN+rVV10": -0.4, "rev-vdW-DF2": -0.34, "RPBE-D3": -0.39, "HSE06-D3": -0.44, "ωB97M-V": -0.36}, {"member": "amorphous HfO₂ with 6.7 OH per nm²", "note": "0.8 per nm²; Br partly bonded to the surface's Hf at 3.46 Å, reaching below the outermost atoms; the search also met a lower product of a reaction, at -1.47 eV in r²SCAN+rVV10; its class is unchecked against measurements", "r²SCAN+rVV10": -0.44, "rev-vdW-DF2": -0.36, "RPBE-D3": -0.39, "HSE06-D3": -0.51, "ωB97M-V": -0.48}], "agreement": {"margin": 0.05, "all methods": {"on_each_member's_sign": {"agree": 3, "disagree": 0}, "on_each_pair's_order": {"agree": 2, "disagree": 0, "too_close_to_tell": 1}}, "rev-vdW-DF2 against r²SCAN+rVV10": {"on_each_member's_sign": {"agree": 3, "disagree": 0}, "on_each_pair's_order": {"agree": 2, "disagree": 0, "too_close_to_tell": 1}, "mean_difference": 0.08, "mean_absolute_difference_as_percent_of_the_mean_size": 16.4, "mean_absolute_difference_in_changes_between_members_as_percent_of_their_mean_size": 18.2}, "RPBE-D3 against r²SCAN+rVV10": {"on_each_member's_sign": {"agree": 3, "disagree": 0}, "on_each_pair's_order": {"agree": 2, "disagree": 0, "too_close_to_tell": 1}, "mean_difference": 0.06, "mean_absolute_difference_as_percent_of_the_mean_size": 12.3, "mean_absolute_difference_in_changes_between_members_as_percent_of_their_mean_size": 50.0}, "HSE06-D3 against r²SCAN+rVV10": {"on_each_member's_sign": {"agree": 3, "disagree": 0}, "on_each_pair's_order": {"agree": 2, "disagree": 0, "too_close_to_tell": 1}, "mean_difference": -0.0433, "mean_absolute_difference_as_percent_of_the_mean_size": 8.9, "mean_absolute_difference_in_changes_between_members_as_percent_of_their_mean_size": 22.7}, "ωB97M-V against r²SCAN+rVV10": {"on_each_member's_sign": {"agree": 3, "disagree": 0}, "on_each_pair's_order": {"agree": 2, "disagree": 0, "too_close_to_tell": 1}, "mean_difference": 0.0233, "mean_absolute_difference_as_percent_of_the_mean_size": 10.3, "mean_absolute_difference_in_changes_between_members_as_percent_of_their_mean_size": 50.0}}}]}